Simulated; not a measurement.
{"material": "amorphous La₅₆Si₄₄ oxynitride with 27% N", "family": "silicate, aluminate and oxynitride glasses", "design": {"Al": 0, "Mg": 0, "Sr": 0, "La": 56, "Y": 0, "Sc": 0, "Ta": 0, "Ti": 0, "nitrogen": 27}, "nominal_atomic_percent": {"La": 22.26, "Si": 17.49, "O": 43.98, "N": 16.27}, "method": "One small cell of this glass, which a learned potential quenched from the melt. r²SCAN in the DFT code relaxed the atoms without spin, in a cell whose volume the potential had set, and HSE06 was run on the result. A gap lies between a cell's highest filled and lowest empty levels at Γ, so tail and defect states count. The formation energy is from the elements' crystals and O₂ and N₂ molecules, with no correction. The quench is many orders of magnitude faster than any real melt's, and the glass has no hydrogen or pores, so a deposited film may be denser or lighter. This composition may crystallise, unmix or lose nitrogen when it is really melted.", "check_against_measurements": "None of these values has been checked against measurements.", "atoms_in_the_cell": {"La": 19, "N": 13, "O": 37, "Si": 14}, "shows_crystalline_order": false, "formation_energy_ev_per_atom": -2.903, "r2scan_gap_ev": 3.503, "hse06_gap_ev": 4.466, "relaxation": {"converged": true, "steps": 5, "energy_change_ev": -0.154, "largest_force_left_ev_per_angstrom": 0.059}, "structure_from_the_learned_potential": {"cubic_cell_side_angstrom": 10.743, "positions_angstrom": {"La": [[5.931, 2.869, 8.178], [0.499, 5.624, 9.791], [4.343, 1.864, 4.239], [8.692, 9.084, 1.334], [4.586, 0.312, 0.309], [7.246, 2.432, 1.38], [4.909, 8.292, 4.341], [10.224, 0.7, 7.353], [1.894, 9.062, 2.321], [7.037, 5.614, 10.544], [1.95, 7.458, 6.851], [9.321, 8.266, 5.593], [10.403, 4.351, 5.801], [10.247, 0.996, 3.8], [7.777, 5.273, 3.718], [3.476, 3.763, 0.849], [2.266, 3.224, 7.715], [0.578, 1.265, 0.081], [5.936, 8.724, 7.914]], "N": [[8.76, 4.971, 8.829], [8.548, 2.913, 7.022], [9.097, 10.167, 9.323], [8.288, 0.598, 5.632], [8.157, 2.166, 9.664], [8.069, 7.646, 8.172], [4.194, 6.674, 2.363], [6.311, 5.584, 7.623], [10.416, 4.783, 3.343], [3.075, 0.549, 6.276], [5.528, 5.786, 4.715], [3.601, 9.488, 8.45], [7.252, 0.172, 0.618]], "O": [[2.651, 1.667, 0.61], [2.112, 0.475, 3.726], [8.702, 4.62, 1.278], [2.072, 7.371, 9.267], [6.154, 2.379, 5.792], [6.566, 7.549, 1.193], [9.827, 2.372, 1.932], [0.474, 6.861, 4.844], [4.43, 7.858, 10.446], [0.75, 7.105, 2.103], [10.532, 8.53, 7.706], [5.721, 3.748, 10.396], [3.684, 4.103, 3.351], [10.62, 2.927, 8.776], [9.754, 7.69, 10.283], [5.061, 1.845, 1.978], [0.513, 10.095, 5.508], [1.564, 0.672, 8.536], [2.742, 8.946, 4.838], [4.358, 7.159, 6.593], [6.027, 4.701, 2.302], [8.292, 2.972, 4.299], [10.719, 10.349, 1.823], [9.161, 7.182, 3.329], [4.137, 4.347, 6.74], [4.521, 9.211, 1.986], [5.812, 10.69, 4.222], [6.443, 0.181, 8.767], [2.432, 9.54, 0.145], [0.437, 2.225, 5.737], [2.522, 4.31, 9.612], [0.652, 4.059, 0.833], [8.597, 5.971, 6.09], [3.978, 1.54, 8.615], [8.371, 9.812, 3.616], [6.933, 8.929, 5.65], [1.097, 5.341, 7.336]], "Si": [[3.081, 0.296, 7.959], [8.995, 3.26, 8.625], [7.76, 0.451, 9.752], [2.111, 10.46, 5.186], [10.148, 3.995, 1.862], [7.957, 5.99, 7.642], [7.779, 2.232, 5.691], [5.099, 5.644, 6.407], [4.766, 5.315, 3.24], [4.936, 7.764, 1.306], [3.033, 8.555, 9.747], [7.283, 10.311, 4.746], [10.678, 6.463, 3.324], [9.377, 8.505, 8.908]]}}, "structure_relaxed_by_dft": {"cubic_cell_side_angstrom": 10.743, "positions_angstrom": {"La": [[5.943, 2.924, 8.159], [0.477, 5.619, 9.787], [4.34, 1.886, 4.234], [8.697, 9.085, 1.316], [4.618, 0.298, 0.282], [7.26, 2.405, 1.387], [4.886, 8.291, 4.307], [10.226, 0.688, 7.374], [1.866, 9.08, 2.293], [7.074, 5.602, 10.61], [1.937, 7.477, 6.864], [9.306, 8.252, 5.609], [10.403, 4.329, 5.838], [10.241, 1.011, 3.818], [7.785, 5.229, 3.774], [3.507, 3.729, 0.867], [2.294, 3.25, 7.759], [0.549, 1.3, 0.068], [5.914, 8.707, 7.9]], "N": [[8.739, 4.96, 8.827], [8.527, 2.904, 7.037], [9.096, 10.14, 9.388], [8.273, 0.568, 5.655], [8.18, 2.138, 9.673], [8.059, 7.644, 8.193], [4.251, 6.687, 2.344], [6.295, 5.573, 7.598], [10.419, 4.775, 3.37], [3.08, 0.537, 6.243], [5.519, 5.805, 4.703], [3.572, 9.486, 8.423], [7.22, 0.18, 0.639]], "O": [[2.631, 1.641, 0.613], [2.104, 0.47, 3.723], [8.732, 4.623, 1.293], [2.074, 7.355, 9.274], [6.157, 2.401, 5.753], [6.579, 7.611, 1.118], [9.858, 2.382, 1.941], [0.462, 6.868, 4.884], [4.444, 7.907, 10.416], [0.743, 7.111, 2.149], [10.522, 8.552, 7.724], [5.75, 3.749, 10.409], [3.712, 4.108, 3.337], [10.617, 2.938, 8.763], [9.765, 7.642, 10.281], [5.031, 1.881, 1.94], [0.51, 10.077, 5.494], [1.582, 0.732, 8.517], [2.715, 8.922, 4.807], [4.323, 7.148, 6.576], [6.068, 4.694, 2.307], [8.338, 2.931, 4.318], [10.7, 10.378, 1.819], [9.146, 7.161, 3.37], [4.124, 4.348, 6.694], [4.518, 9.23, 1.962], [5.827, 10.714, 4.166], [6.446, 0.122, 8.804], [2.409, 9.548, 0.117], [0.428, 2.214, 5.751], [2.533, 4.327, 9.637], [0.669, 4.075, 0.843], [8.585, 5.975, 6.108], [4.017, 1.536, 8.577], [8.369, 9.816, 3.604], [6.902, 8.915, 5.615], [1.074, 5.375, 7.371]], "Si": [[3.086, 0.305, 7.929], [8.989, 3.251, 8.638], [7.764, 0.433, 9.776], [2.108, 10.438, 5.168], [10.172, 4.002, 1.877], [7.937, 5.991, 7.653], [7.779, 2.205, 5.703], [5.08, 5.65, 6.387], [4.798, 5.313, 3.216], [4.954, 7.797, 1.279], [3.018, 8.565, 9.73], [7.278, 10.308, 4.729], [10.672, 6.458, 3.366], [9.377, 8.495, 8.935]]}}, "run_times": ["a learned potential's quench at 7 K/ps in LAMMPS, 4 melts to a run, 4 runs (400 atoms): 4,468 to 5,013 s each on 4 vCPUs (AMD EPYC).", "a learned potential's quench of 6 small cells in LAMMPS (78 atoms): 268 s on 4 vCPUs (AMD EPYC).", "r²SCAN relaxation, 6 runs (78 to 83 atoms): 42 to 89 s each on 16 vCPUs (AMD EPYC, Intel Xeon).", "r²SCAN single point, 6 runs (78 to 83 atoms): 6 to 15 s each on 16 vCPUs (AMD EPYC, Intel Xeon).", "HSE06 single point, 6 runs (78 to 83 atoms): 21 to 27 s each on 16 vCPUs (AMD EPYC)."]}